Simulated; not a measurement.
{"formula": "Ba2La2Si4O13", "space_group": "P-1", "property": "elastic stiffness", "method": {"name": "r²SCAN, from the stresses under strains of about 1% with the atoms relaxed, at 0 K", "program": "dft", "known_error": "In our tests of r²SCAN on semiconductors and insulators without moments, the bulk modulus was typically 6% from the measured one (167 crystals), and the shear modulus 4%, mostly too high (57)."}, "notes": ["The constants are the independent ones, in Voigt's notation, with x along a and y in the plane of a and b.", "The first three moduli are a polycrystal's, as Hill's means of Reuss's and Voigt's bounds, and they give the sound speeds and the Debye temperature. The hydrostatic bulk modulus is a single crystal's, in the limit of zero pressure. The minimum conductivity is Cahill's estimate of what vibrations alone would carry in the same solid fully disordered, at high temperature, and isn't the crystal's.", "An elastically stable crystal can still have unstable vibrations.", "The remaining notes are on the crystal's structure and ground state.", "The gap in r²SCAN is typically 20 to 30% too narrow, by our tests."], "values": {"bulk_modulus_GPa": 93.4, "shear_modulus_GPa": 40.2, "young_modulus_GPa": 106, "poisson_ratio": 0.31, "elastically_stable": true, "elastic_constants_GPa": {"C11": 189, "C12": 61.7, "C13": 65.3, "C22": 131, "C23": 80.2, "C33": 120, "C44": 64.9, "C55": 43.7, "C66": 32.1, "C14": 12.8, "C15": 2.1, "C16": 10.2, "C24": 5.3, "C25": 4.8, "C26": 8.1, "C34": 1.9, "C35": -1.6, "C36": 1.5, "C45": 0.6, "C46": -0.5, "C56": 5.7}, "density_g_per_cm3": 4.89, "hydrostatic_bulk_modulus_GPa": 91.8, "bulk_modulus_bounds_GPa": [91.8, 95.0], "shear_modulus_bounds_GPa": [36.7, 43.7], "universal_anisotropy_index": 0.99, "bulk_over_shear_modulus": 2.32, "young_moduli_along_x_y_z_GPa": [146, 74.1, 65.4], "linear_compressibilities_along_x_y_z_per_TPa": [2.72, 3.89, 4.28], "longitudinal_sound_speed_km_per_s": 5.48, "transverse_sound_speed_km_per_s": 2.87, "mean_sound_speed_km_per_s": 3.21, "debye_temperature_K": 395, "minimum_lattice_thermal_conductivity_W_per_m_K": 1.1}, "structure": {"cell": {"a": 6.737, "b": 8.986, "c": 10.232, "alpha": 86.69, "beta": 73.51, "gamma": 86.55}, "sites": [["Ba", "2i", 0.2231, 0.3326, 0.0573], ["Ba", "2i", 0.2442, 0.172, 0.4222], ["La", "2i", 0.1883, 0.8906, 0.1039], ["La", "2i", 0.3087, 0.6218, 0.3989], ["Si", "2i", 0.1118, 0.4316, 0.6753], ["Si", "2i", 0.1986, 0.8773, 0.6563], ["Si", "2i", 0.3214, 0.6138, 0.8221], ["Si", "2i", 0.3933, 0.0599, 0.8129], ["O", "2i", 0.0164, 0.43, 0.3771], ["O", "2i", 0.0247, 0.7151, 0.2982], ["O", "2i", 0.0277, 0.1092, 0.2387], ["O", "2i", 0.1597, 0.4807, 0.8169], ["O", "2i", 0.1717, 0.0885, 0.9255], ["O", "2i", 0.193, 0.8739, 0.5009], ["O", "2i", 0.2094, 0.6818, 0.9666], ["O", "2i", 0.3341, 0.4021, 0.5621], ["O", "2i", 0.3314, 0.726, 0.6871], ["O", "2i", 0.3468, 0.0152, 0.6679], ["O", "2i", 0.4489, 0.4567, 0.1999], ["O", "2i", 0.4749, 0.0762, 0.1344], ["O", "2i", 0.4726, 0.7927, 0.2081]], "relaxed_in": "r²SCAN", "starting_structure": "a guess, made by putting other elements into another crystal's structure, and relaxing or resizing it with learned potentials"}, "ground_state": {"method": "r²SCAN", "program": "dft", "energy_above_hull_meV_per_atom": 0, "magnetic_order": "none"}, "run_times": {"this_property": ["r²SCAN relaxation in a fixed cell for the elastic constants, 13 runs (42 atoms, 40 k-points): from 70 s to 2.5 min (both of those: 6 steps) on 16 vCPUs (Intel Xeon), summing to 21 min."]}}